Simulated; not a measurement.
{"property": "nucleation of a metal on a surface: a small cluster, flat against heaped", "metal": "Mn", "atoms": 4, "substrate": "bare GaN(10-10)", "series": ["Mn clusters on bare GaN(10-10), by the number of atoms", "Clusters of 4 atoms on bare GaN(10-10), by the metal", "Clusters of 4 Mn atoms, by the substrate"], "slab": "The slab was cut from the bulk crystal, with 4 bilayers and a bare, relaxed back. The lowest 2 are held. Its cell has 96 atoms.", "method": "Plane-wave PAW DFT, with a dipole correction, a 2×2 k-mesh and 0.03 eV of Gaussian smearing, from which the energies are extrapolated to none. r²SCAN+rVV10 (cutoff 510 eV) chose the structures. PBEsol (510 eV) and rev-vdW-DF2 (510 eV) relaxed those again wherever they give a value, with no wider search. All are on r²SCAN+rVV10's lattice. HSE06+D3(BJ) (510 eV) gives single points on r²SCAN+rVV10's structures. In the DFT code each final energy had a search for lower electronic states with collinear spins, which doesn't try every magnetic order. There is no spin–orbit, zero-point or thermal term, and no vibrations were calculated. The free atom is in each method's lowest state, which needn't be the real atom's.", "search": "The learned potentials PET-MAD-S v1.6.0 and PET-OMat-S v1.0.0 (with D3) and a third one relaxed 450 random, grown and altered starts, and any that split or came within 4.3 Å of its periodic image was dropped. r²SCAN+rVV10 at 450 eV on a 1×1 k-mesh shifted off Γ began to relax 20 of their low structures, and went on with 5, of which 2 had the full settings. A potential also chose some of the relaxations' steps, but every structure here ends on DFT's own forces (at most 0.06 eV/Å, or 0.08 in the other relaxed methods).", "definitions": "A cluster is heaped if an atom sits on top of others, or stands over 1.2 Å above one and clearly further from the slab, so an upright one counts. Any other is called flat, and can be tilted, puckered or even three-dimensional. Either may be a saddle. One under which a bond of the slab has parted counts apart, as reacted. Reactions, alloying and defects weren't searched for. But for their difference, the energies are of the lower of flat and heaped, and a positive binding is a gain.", "known_errors": "This method missed our own marks against measurements. In r²SCAN+rVV10, dimers' binding on metals had a median error of 47% (0.09 eV; always guessing the measured median gives 34%), too strong in 6 of 14, with the right sign in 10 of 11 changes over 0.1 eV. Lone atoms' binding, nearly all on metals, had a median error of 26% (0.53 eV; always guessing the measured median gives 15%), too strong in 21 of 26, with the right sign in 48 of 62 changes over 0.1 eV. Whether the flat cluster of six is the lower gave the observed wetting in 50 of 59 pairs, and wrongly said 'wets' in 9 and 'does not wet' in 0, while guessing that metals alone are wetted gets 50. No nitride, silica or passivated face was among these. A search of twice the effort from another seed, on 25 random pairs of this sort, ended over 0.1 eV lower for 8 of 129 structures and as much higher for 1 (by at most 1.2 eV, or 11% of that one's binding against free atoms). It found 6 forms that the first hadn't, and missed 3. With a denser mesh (and a metal one layer thicker) or a wider sheet, the binding per atom of 12 clusters of four against free atoms moved by at most 0.09 eV (2%). Heaped less flat moved by at most 0.11 eV (10% of its mean size), but for one case whose new search missed the lowest heap, by 2.0 eV.", "doubts": ["Some of these results are doubtful; see the notes after them."], "note": "Its flat form's atoms differ in height by 0.8 Å, so that form isn't a level layer.", "energies_eV": {"binding per atom, against lone adatoms": {"r²SCAN+rVV10": 0.25, "PBEsol": 0.55, "rev-vdW-DF2": 0.38, "HSE06+D3(BJ)": 0.18}, "binding of the last atom, against a lone adatom": {"r²SCAN+rVV10": 0.72, "PBEsol": 1.44, "rev-vdW-DF2": 0.99}, "binding per atom, against free atoms": {"r²SCAN+rVV10": 2.76, "PBEsol": 3.07, "rev-vdW-DF2": 2.71, "HSE06+D3(BJ)": 2.42}, "binding against two clusters, of 2 and 2 atoms": {"r²SCAN+rVV10": 0.68, "PBEsol": 1.08, "rev-vdW-DF2": 0.76, "HSE06+D3(BJ)": 0.76}}, "agreement_on_the_sign": {"binding per atom, against lone adatoms": "all 4 methods agree"}, "structures_in_r²SCAN+rVV10": {"surface_cell_ang": [[10.85, 0.0], [-4.94, 9.09]], "flat": {"shape": "three-dimensional", "raised_atoms": 0, "distances_between_neighbours_ang": [2.6, 2.66, 2.67, 2.68], "each_atom's_nearest_in_the_slab_ang": ["N 2.11, N 2.14", "N 1.97", "Ga 2.60, Ga 2.84", "N 1.93"], "heights_over_the_clean_slab's_highest_atom_but_H_ang": [1.55, 1.77, 2.37, 1.77], "largest_move_of_a_slab_atom_but_H_ang": 0.49, "bader_charge_e": 1.9, "atoms'_Hirshfeld_moments_muB": [4.7, -4.6, -4.3, 4.3], "moment_of_the_cell_muB": 0.0, "highest_filled_and_lowest_empty_level_on_the_mesh_from_the_vacuum_eV": [-4.14, -3.77], "binding_within_the_cluster_lifted_off_and_frozen_eV": 2.71, "binding_of_that_frozen_cluster_to_the_slab_eV": 8.32, "distance_to_its_periodic_image_ang": 5.6, "atoms_from_its_middle_ang": ["Mn -1.34 2.61 -0.31", "Mn -0.61 -1.99 -0.10", "Mn 0.01 0.54 0.51", "Mn 1.95 -1.17 -0.10"], "nearest_slab_atoms_ang": ["N 2.49 -1.23 -1.95", "N -0.30 -2.75 -1.88", "N -0.07 3.30 -1.85", "N -2.68 1.89 -1.81", "Ga 0.91 1.59 -1.70", "Ga -1.67 3.11 -2.89", "Ga -1.77 0.13 -1.67", "Ga 3.40 -2.94 -1.80", "Ga 0.77 -1.37 -2.83", "Ga -2.07 -2.94 -2.72", "N -0.14 0.30 -2.82", "Ga 3.62 0.13 -2.71", "Ga 0.60 -4.36 -2.16"]}, "heaped": {"shape": "three-dimensional", "raised_atoms": 1, "distances_between_neighbours_ang": [2.54, 2.54, 2.74, 2.74, 2.77, 2.84], "each_atom's_nearest_in_the_slab_ang": ["N 1.93", "N 1.94", "Ga 2.71, Ga 2.71", "N 4.35"], "heights_over_the_clean_slab's_highest_atom_but_H_ang": [1.89, 1.89, 2.19, 4.01], "largest_move_of_a_slab_atom_but_H_ang": 0.36, "bader_charge_e": 1.17, "atoms'_Hirshfeld_moments_muB": [-4.2, -4.2, -4.5, 4.8], "moment_of_the_cell_muB": -8.0, "highest_filled_and_lowest_empty_level_on_the_mesh_from_the_vacuum_eV": [-3.88, -3.28], "binding_within_the_cluster_lifted_off_and_frozen_eV": 4.11, "binding_of_that_frozen_cluster_to_the_slab_eV": 5.85, "distance_to_its_periodic_image_ang": 8.1, "atoms_from_its_middle_ang": ["Mn 0.92 1.21 -0.60", "Mn -1.52 -0.11 -0.60", "Mn 0.82 -1.51 -0.31", "Mn -0.22 0.40 1.52"], "nearest_slab_atoms_ang": ["N 1.00 1.49 -2.52", "N -1.79 -0.03 -2.52", "Ga 1.93 -0.27 -2.44", "Ga -0.83 -1.77 -2.44", "N 0.85 -1.56 -3.43", "Ga -0.68 1.26 -3.38", "Ga 2.12 2.79 -3.34", "Ga -3.50 -0.26 -3.34"]}}, "states_in_HSE06+D3(BJ)": {"flat": {"moment_of_the_cell_muB": 0.0, "highest_filled_and_lowest_empty_level_on_the_mesh_from_the_vacuum_eV": [-4.16, -3.28]}, "heaped": {"moment_of_the_cell_muB": -8.0, "highest_filled_and_lowest_empty_level_on_the_mesh_from_the_vacuum_eV": [-3.92, -2.88]}, "clean slab": {"band_edges_from_the_vacuum_on_a_2x2_mesh_through_Gamma_eV": [-6.27, -3.46]}}, "lone_adatom": {"binding_against_the_free_atom_eV": {"r²SCAN+rVV10": 2.51, "PBEsol": 2.52, "rev-vdW-DF2": 2.33, "HSE06+D3(BJ)": 2.24}, "in_r²SCAN+rVV10": {"each_atom's_nearest_in_the_slab_ang": ["N 2.02"], "heights_over_the_clean_slab's_highest_atom_but_H_ang": [1.67], "largest_move_of_a_slab_atom_but_H_ang": 0.43, "bader_charge_e": 0.63, "atoms'_Hirshfeld_moments_muB": [5.0], "moment_of_the_cell_muB": 5.0, "highest_filled_and_lowest_empty_level_on_the_mesh_from_the_vacuum_eV": [-4.69, -3.42]}}, "free_atom's_unpaired_electrons": {"r²SCAN+rVV10": 5.0, "PBEsol": 5.0, "rev-vdW-DF2": 5.0, "HSE06+D3(BJ)": 5.0}, "clean_slab_in_r²SCAN+rVV10": {"band_edges_from_the_vacuum_on_a_2x2_mesh_through_Gamma_eV": [-5.87, -3.91]}, "other_runs": "Those of the lone adatom, the clean slab and the other references are in this pair's record of two atoms, and each smaller cluster's in its own.", "notes_on_the_results": {"doubts": ["The lone adatom is only metastable. A separate search found one that stretches or opens a bond of the surface, and is more strongly bound by 0.60 eV in r²SCAN+rVV10 (19% of its binding).", "With 4 Mn, a heaped structure that was about 0.7 eV lower on the rough settings didn't keep that form as it was relaxed further. So the heaped one that is left lies high, and the energies that would rest on it are left out."]}, "run_times": ["relaxations with a learned potential, and not DFT, 5 runs (100 atoms): 1 to 8 s each on one shared H100.", "search for a cluster's structures on the learned potential PET-MAD-S v1.6.0 (100 atoms): 429 s on 8 vCPUs (Intel Xeon).", "search for a cluster's structures on the learned potential PET-OMat-S v1.0.0 (100 atoms): 418 s on 8 vCPUs (AMD EPYC).", "r²SCAN+rVV10 points of a first look at a cluster, in the DFT code, 7 runs (100 atoms): 254 to 375 s each on 8 vCPUs (AMD EPYC 9755, Intel Xeon).", "r²SCAN+rVV10 points of a first look at a cluster (first steps chosen on PET-MAD-S v1.6.0, corrected to them), in the DFT code, 7 runs (100 atoms): 231 to 559 s each on 8 vCPUs (AMD EPYC 9755).", "r²SCAN+rVV10 points of a first look at a cluster (first steps chosen on PET-OMat-S v1.0.0, corrected to them), in the DFT code, 6 runs (100 atoms): 240 to 392 s each on 8 vCPUs (AMD EPYC 9755, Intel Xeon).", "r²SCAN+rVV10 points that relax a cluster, in the DFT code, 3 runs (100 atoms): 205 to 319 s each on 8 vCPUs (AMD EPYC 9755).", "r²SCAN+rVV10 points that relax a cluster (first steps chosen on PET-MAD-S v1.6.0, corrected to them), in the DFT code (100 atoms): 717 s on 8 vCPUs (AMD EPYC 9755).", "r²SCAN+rVV10 points that relax a cluster (first steps chosen on PET-OMat-S v1.0.0, corrected to them), in the DFT code (100 atoms): 393 s on 8 vCPUs (Intel Xeon).", "r²SCAN+rVV10 points that relax a cluster, with the search for lower states (first steps chosen on PET-MAD-S v1.6.0, corrected to them), in the DFT code (100 atoms): 723 s on 16 vCPUs (Intel Xeon).", "r²SCAN+rVV10 points that relax a cluster, with the search for lower states, in the DFT code (100 atoms): 2,161 s on 16 vCPUs (AMD EPYC 9755).", "PBEsol points that relax a cluster, with the search for lower states (first steps chosen on PET-MAD-S v1.6.0, corrected to them), in the DFT code (100 atoms): 935 s on 16 vCPUs (AMD EPYC 9755).", "rev-vdW-DF2 points that relax a cluster, with the search for lower states (first steps chosen on PET-MAD-S v1.6.0, corrected to them), in the DFT code (100 atoms): 1,135 s on 16 vCPUs (Intel Xeon).", "HSE06+D3(BJ) single point of a cluster on its slab, with the search for lower states, in the DFT code, 2 runs (100 atoms): 2,364 to 2,377 s each on 32 vCPUs (Intel Xeon).", "r²SCAN+rVV10 single points of a cluster lifted off its slab, with the search for lower states, in the DFT code, 2 runs (4 atoms): 197 to 522 s each on 8 vCPUs (AMD EPYC, AMD EPYC 9755).", "PBEsol points that relax a cluster, with the search for lower states, in the DFT code (100 atoms): 1,010 s on 16 vCPUs (Intel Xeon Platinum 8375C).", "rev-vdW-DF2 points that relax a cluster, with the search for lower states, in the DFT code (100 atoms): 711 s on 16 vCPUs (AMD EPYC 9755)."]}